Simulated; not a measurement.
{"material": "R-3m LaCuO₂(01-12) on P-4m2 AlInAs₂(001) [zincblende (100)]", "family": "junctions of semiconductors and insulators", "design": {"substrate": "AlInAs2", "film": "LaCuO2", "fit": 1}, "method": "One abrupt interface between two stoichiometric slabs in vacuum, at 0 K, with the film strained to the substrate. Indices are on the axes of each space group's standard setting. Each crystal was relaxed beforehand in r²SCAN+rVV10 in VASP. The learned potential PET-MAD ranked its faces and endings, and with D3 chose the arrangement, and but for magnetic metals and some other magnets set the film's thinning and inner displacements and each slab's far face, which DFT holds as they are. r²SCAN+rVV10 in our DFT code (PAW, 480 eV, dipole correction) relaxed up to 6 Å on each side of the interface, and the same atoms of each slab alone, for up to three pairs of endings. The values are those of the pair with the highest work of separation less the cost of its two cuts, which is the potential's less what the bare slabs gain in DFT. Band edges are those of the unstrained bulk crystals in HSE06, plus any spin–orbit shift from r²SCAN in VASP, lined up by the atoms' potentials in each slab's middle, and followed to the interface along any field there.", "check_against_measurements": {"summary": "The valence offsets were compared with published measurements on 103 pairs, whatever face was measured, and the conduction offsets on 40, many of them derived from measured gaps. They were 0.91 and 0.93 eV off (root mean square). Half of the valence offsets were within 0.38 eV, but 19 missed by over 1 eV, and the worst by 3.9 eV. Sorted afterwards, those with a face that is said to be made neutral by a partly filled plane, or with a warning of a field, did no better than predicting no change, and those with a gap of over 6 eV were about 1.2 eV off. The work and the dipole are unchecked. About a fifth of the library was added after this comparison: most of its magnets, ordered alloys and semimetals, every crystal of over 24 atoms, and those with Pr, Nd or a noble gas.", "properties": {"valence offset": {"bar": "missed, with a mean error in a change of 0.92 eV, against a bar of 0.35 and 1.76 for predicting no change", "least_change_taken_as_resolved": "0.95 eV"}, "conduction offset": {"bar": "missed, with a mean error in a change of 0.70 eV, against a bar of 0.35 and 1.42 for predicting no change", "least_change_taken_as_resolved": "0.95 eV"}}}, "warnings": ["Under this face, AlInAs₂'s ordered cell has planes with unlike shares of In and Al, where a random alloy's are alike. So its bare levels and the values belong to this ordering and ending, and needn't be the alloy's.", "AlInAs₂ is a small ordered cell, which stands for a crystal whose mixed atoms are usually disordered. Its gap and band edges may differ from a random one's by a few tenths of an eV.", "Nothing tests how far the two crystals would react in time, or whether this interface could be grown. Other faces, endings or oxygen contents can give very different values."], "caution": "Some of these results are doubtful; see the notes after them.", "substrate": {"formula": "AlInAs2", "space_group": "P-4m2", "lattice_lengths_A": [4.14, 4.14, 5.898], "face": "(001)", "cells_in_the_ending": 2, "outer_planes_before_relaxing": "In, As₂ at 1.6 Å, Al₂ at 2.9 Å", "on_the_relaxed_bare_face": "each element's outermost atom lies at a depth of 0.0 Å for In, 0.3 Å for As and 1.7 Å for Al", "hse06_gap_eV": 1.4, "r2scan_rvv10_gap_without_spin_orbit_coupling_eV": 1.22, "spin_orbit_coupling_included": true, "bare_ionisation_energy_eV": 4.9, "bare_electron_affinity_eV": 3.5}, "film": {"formula": "LaCuO2", "space_group": "R-3m", "lattice_lengths_A": [3.832, 3.832, 16.906], "face": "(01-12)", "cells_in_the_ending": 1, "outer_planes_before_relaxing": "O, LaCu at 0.7 Å, O at 1.3 Å", "on_the_relaxed_bare_face": "each element's outermost atom lies at a depth of 0.0 Å for O, 0.6 Å for La and 0.7 Å for Cu", "note": "The lattice lengths are the unstrained crystal's, and the bare levels the strained film's.", "hse06_gap_eV": 3.82, "r2scan_rvv10_gap_without_spin_orbit_coupling_eV": 2.72, "spin_orbit_coupling_included": true, "bare_ionisation_energy_eV": 5.44, "bare_electron_affinity_eV": 1.63}, "fit": "3 cells of LaCuO₂(01-12) on 4 of AlInAs₂(001), with [01-1-1] along [110], in 68.6 Å² and 136 atoms; the film is strained by +1.9% and −3.3% in the plane and +1.3% along its normal", "values": {"valence_offset_eV": -1.83, "conduction_offset_eV": 0.59, "work_of_separation_J_per_m2": 0.87, "shortest_distance_across_A": 2.21, "interface_dipole_eV": -1.29, "alignment": "straddling (type I), with the lower conduction edge in AlInAs₂ and the higher valence edge in AlInAs₂"}, "standard_errors": {}, "definitions": {"valence_offset_eV": "The film's valence edge less the substrate's.", "conduction_offset_eV": "The film's conduction edge less the substrate's.", "work_of_separation_J_per_m2": "The energy to part the interface into two relaxed slabs, with the film still strained.", "shortest_distance_across_A": "The shortest distance between an atom of the substrate and one of the film.", "interface_dipole_eV": "How far joining raises the film's levels against the substrate's, from where a common vacuum level puts them."}, "search": ["the learned potential PET-MAD, with D3's dispersion, relaxed 32 placings, and has a work of separation of 0.90 J/m² for this one", "AlInAs₂(001) is made neutral by a partly filled outer plane, and ends, before relaxing and in 2 cells of its face, in In, As₂ at 1.6 Å, Al₂ at 2.9 Å", "LaCuO₂ ends, before relaxing and in one cell of its face, in O, LaCu at 0.7 Å, O at 1.3 Å", "AlInAs₂'s indices are on its ordered cell's axes, and its (001) is the (100) face of its parent zincblende"], "other_endings": [], "bonding": "shortest distance across 2.21 Å (O–In, the film's atom first); contacts within 1.17 times their covalent radii and 0.7 Å of both atoms' shortest: O–In 2.9 per nm² at 2.21 Å, Cu–In 1.5 per nm² at 2.78 Å, La–As 5.8 per nm² at 3.32–3.79 Å", "structure": {"cell_A": [[4.14, 4.14, 0.0], [-8.28, 8.28, 0.0], [0.0, 0.0, 53.76]], "symbols": "In As As Al Al As As In In As As Al Al As As In In As As Al Al As As In In As As Al Al As As In In As As Al Al As As In In As As Al Al As As In In As As Al Al As As In In As As Al Al As As In O La Cu O O La Cu O O La Cu O O La Cu O O La Cu O O La Cu O O La Cu O O La Cu O O La Cu O O La Cu O O La Cu O O La Cu O O La Cu O O La Cu O O La Cu O O La Cu O O La Cu O O La Cu O", "substrate_atoms": 64, "positions_from_the_learned_potential_A": [[-0.0, 0.01, 6.91], [0.0, 5.82, 7.11], [-0.0, 2.47, 7.11], [-6.21, 10.35, 8.54], [2.07, 6.21, 8.54], [2.09, 4.14, 9.91], [-2.09, 4.14, 9.91], [0.0, 0.0, 11.51], [0.0, 4.14, 11.51], [0.0, 6.21, 13.11], [0.0, 2.07, 13.11], [2.07, 2.07, 14.46], [2.07, 6.21, 14.46], [2.07, 4.14, 15.8], [-2.07, 4.14, 15.8], [0.0, 0.0, 17.41], [0.0, 4.14, 17.41], [0.0, 6.21, 19.01], [0.0, 2.07, 19.01], [2.07, 2.07, 20.35], [2.07, 6.21, 20.35], [2.07, 4.14, 21.7], [-2.07, 4.14, 21.7], [0.0, 0.0, 23.3], [0.0, 4.14, 23.3], [0.02, 6.19, 24.87], [0.03, 2.08, 24.94], [-6.19, 10.33, 26.36], [2.06, 6.21, 26.25], [2.31, 4.18, 27.77], [-2.52, 4.2, 27.48], [-0.17, 4.17, 28.38], [-4.14, 4.15, 6.91], [-4.14, 9.96, 7.11], [-4.14, 6.61, 7.11], [-2.07, 6.21, 8.54], [-2.07, 10.35, 8.54], [-2.05, 8.28, 9.91], [-6.23, 8.28, 9.91], [-4.14, 4.14, 11.51], [-4.14, 8.28, 11.51], [-4.14, 10.35, 13.11], [-4.14, 6.21, 13.11], [-2.07, 6.21, 14.46], [-2.07, 10.35, 14.46], [-2.07, 8.28, 15.8], [-6.21, 8.28, 15.8], [-4.14, 4.14, 17.41], [-4.14, 8.28, 17.41], [-4.14, 10.35, 19.01], [-4.14, 6.21, 19.01], [-2.07, 6.21, 20.35], [-2.07, 10.35, 20.35], [-2.07, 8.28, 21.7], [-6.21, 8.28, 21.7], [-4.14, 4.14, 23.3], [-4.14, 8.28, 23.3], [-4.16, 10.33, 24.92], [-4.13, 6.24, 24.87], [-2.04, 6.26, 26.19], [-2.06, 10.32, 26.22], [-1.64, 8.29, 27.67], [-6.5, 8.18, 27.66], [-4.05, 7.88, 28.32], [-2.66, 10.44, 46.85], [-7.37, 8.49, 46.3], [-3.82, 9.28, 46.18], [0.5, 2.57, 45.6], [-7.45, 8.41, 43.96], [-5.16, 7.95, 43.23], [-4.48, 11.39, 43.25], [-5.64, 10.23, 42.52], [-5.27, 7.83, 40.81], [-5.75, 10.13, 40.11], [-6.44, 6.67, 40.11], [2.05, 4.14, 39.41], [-5.82, 10.04, 37.68], [-3.54, 9.58, 36.98], [-6.99, 8.88, 36.98], [-4.02, 11.87, 36.28], [-3.64, 9.48, 34.55], [-4.05, 11.83, 33.91], [-4.77, 8.34, 33.73], [-0.46, 1.65, 33.09], [-4.39, 11.47, 31.61], [-6.35, 6.86, 30.73], [-5.6, 10.22, 31.26], [-6.8, 9.09, 30.66], [2.86, 4.92, 46.85], [-1.85, 2.97, 46.3], [1.7, 3.76, 46.18], [-2.26, 5.33, 45.6], [-1.93, 2.89, 43.96], [0.36, 2.43, 43.23], [1.04, 5.87, 43.25], [-0.12, 4.71, 42.52], [0.25, 2.31, 40.81], [-0.23, 4.61, 40.11], [-0.92, 1.16, 40.11], [-0.71, 6.9, 39.41], [-0.3, 4.52, 37.68], [1.98, 4.06, 36.98], [-1.47, 3.36, 36.98], [1.5, 6.35, 36.28], [1.88, 3.98, 34.54], [1.46, 6.33, 33.88], [0.74, 2.83, 33.75], [-3.17, 4.47, 33.0], [1.15, 6.15, 31.51], [-0.72, 1.24, 30.73], [0.01, 4.86, 31.1], [-0.98, 3.58, 30.32], [0.1, 7.68, 46.85], [-4.61, 5.73, 46.3], [-1.06, 6.52, 46.18], [-5.02, 8.09, 45.6], [-4.69, 5.65, 43.96], [-2.4, 5.19, 43.23], [-1.72, 8.63, 43.25], [-2.88, 7.47, 42.52], [-2.51, 5.07, 40.81], [-2.99, 7.37, 40.11], [-3.68, 3.92, 40.11], [-3.47, 9.66, 39.41], [-3.06, 7.28, 37.68], [-0.78, 6.82, 36.98], [-4.23, 6.12, 36.98], [-1.26, 9.11, 36.28], [-0.86, 6.74, 34.55], [-1.32, 9.04, 33.88], [-1.99, 5.61, 33.72], [-5.94, 7.13, 33.06], [-1.52, 8.73, 31.52], [-3.44, 4.22, 30.65], [-2.8, 7.61, 30.95], [-4.02, 6.56, 30.08]], "relaxed_positions_A": [[-0.0, 0.01, 6.91], [0.0, 5.82, 7.11], [-0.0, 2.47, 7.11], [-6.21, 10.35, 8.54], [2.07, 6.21, 8.54], [2.09, 4.14, 9.91], [-2.09, 4.14, 9.91], [0.0, 0.0, 11.51], [0.0, 4.14, 11.51], [0.0, 6.21, 13.11], [0.0, 2.07, 13.11], [2.07, 2.07, 14.46], [2.07, 6.21, 14.46], [2.07, 4.14, 15.8], [-2.07, 4.14, 15.8], [0.0, 0.0, 17.41], [0.0, 4.14, 17.41], [0.0, 6.21, 19.01], [0.0, 2.07, 19.01], [2.07, 2.07, 20.35], [2.07, 6.21, 20.35], [2.07, 4.14, 21.7], [-2.07, 4.14, 21.7], [0.0, 0.0, 23.3], [0.0, 4.14, 23.3], [0.03, 6.19, 24.87], [0.03, 2.08, 24.93], [-6.19, 10.31, 26.34], [2.08, 6.18, 26.25], [2.33, 4.16, 27.78], [-2.49, 4.19, 27.48], [-0.15, 4.21, 28.39], [-4.14, 4.15, 6.91], [-4.14, 9.96, 7.11], [-4.14, 6.61, 7.11], [-2.07, 6.21, 8.54], [-2.07, 10.35, 8.54], [-2.05, 8.28, 9.91], [-6.23, 8.28, 9.91], [-4.14, 4.14, 11.51], [-4.14, 8.28, 11.51], [-4.14, 10.35, 13.11], [-4.14, 6.21, 13.11], [-2.07, 6.21, 14.46], [-2.07, 10.35, 14.46], [-2.07, 8.28, 15.8], [-6.21, 8.28, 15.8], [-4.14, 4.14, 17.41], [-4.14, 8.28, 17.41], [-4.14, 10.35, 19.01], [-4.14, 6.21, 19.01], [-2.07, 6.21, 20.35], [-2.07, 10.35, 20.35], [-2.07, 8.28, 21.7], [-6.21, 8.28, 21.7], [-4.14, 4.14, 23.3], [-4.14, 8.28, 23.3], [-4.16, 10.33, 24.92], [-4.13, 6.23, 24.86], [-2.04, 6.24, 26.19], [-2.06, 10.3, 26.22], [-1.66, 8.27, 27.68], [-6.5, 8.16, 27.65], [-4.06, 7.89, 28.33], [-2.61, 10.51, 46.89], [-7.33, 8.56, 46.34], [-3.78, 9.35, 46.22], [0.55, 2.64, 45.64], [-7.41, 8.48, 44.0], [-5.11, 8.02, 43.27], [-4.43, 11.46, 43.29], [-5.59, 10.3, 42.56], [-5.23, 7.9, 40.85], [-5.71, 10.2, 40.15], [-6.39, 6.75, 40.15], [2.1, 4.22, 39.45], [-5.78, 10.11, 37.72], [-3.5, 9.65, 37.02], [-6.95, 8.95, 37.02], [-3.97, 11.94, 36.32], [-3.63, 9.5, 34.58], [-4.05, 11.86, 33.93], [-4.76, 8.37, 33.77], [-0.45, 1.68, 33.11], [-4.4, 11.46, 31.64], [-6.35, 6.89, 30.75], [-5.61, 10.24, 31.21], [-6.83, 9.13, 30.65], [2.91, 4.99, 46.89], [-1.81, 3.04, 46.34], [1.74, 3.83, 46.22], [-2.21, 5.4, 45.64], [-1.89, 2.96, 44.0], [0.41, 2.5, 43.27], [1.09, 5.94, 43.29], [-0.07, 4.79, 42.56], [0.29, 2.38, 40.85], [-0.19, 4.68, 40.15], [-0.88, 1.23, 40.15], [-0.66, 6.98, 39.45], [-0.26, 4.59, 37.72], [2.02, 4.13, 37.02], [-1.43, 3.44, 37.02], [1.54, 6.42, 36.32], [1.87, 4.01, 34.57], [1.47, 6.36, 33.9], [0.73, 2.87, 33.78], [-3.16, 4.51, 33.01], [1.11, 6.16, 31.54], [-0.76, 1.24, 30.75], [-0.02, 4.86, 31.09], [-1.0, 3.57, 30.34], [0.15, 7.75, 46.89], [-4.57, 5.8, 46.34], [-1.02, 6.59, 46.22], [-4.97, 8.16, 45.64], [-4.65, 5.72, 44.0], [-2.35, 5.26, 43.27], [-1.67, 8.7, 43.29], [-2.83, 7.55, 42.56], [-2.47, 5.14, 40.85], [-2.95, 7.44, 40.15], [-3.64, 3.99, 40.15], [-3.42, 9.73, 39.45], [-3.02, 7.35, 37.72], [-0.74, 6.89, 37.02], [-4.19, 6.2, 37.02], [-1.22, 9.18, 36.32], [-0.85, 6.76, 34.58], [-1.3, 9.07, 33.89], [-1.98, 5.65, 33.74], [-5.93, 7.17, 33.08], [-1.54, 8.74, 31.54], [-3.46, 4.23, 30.66], [-2.8, 7.61, 30.96], [-4.01, 6.57, 30.1]], "largest_force_eV_per_A": 0.031}, "notes_on_the_results": {"known_limit": "Our DFT code often warns that a k-mesh, which is shifted off Γ, lacks the crystal's symmetry. For 107 bulk crystals with that warning, the HSE06 gaps were within 0.1 eV of VASP's. Its effect on the slabs is untested. ", "warnings": ["AlInAs₂'s bare levels, and so the dipole, are those of its partly filled plane, and may be far from a real surface's. So may the line-up, where the crystals hardly bond.", "Alone, the slab of AlInAs₂ has rearranged, moving an atom of In by 1.2 Å, much as in the joined cell. Its bare levels are that slab's, and the work is measured against it."]}, "run_times": ["structure search with the learned potential PET-MAD and D3 (136 atoms): 205 s on 16 vCPUs (Intel Xeon).", "r²SCAN+rVV10 potentials and edges of a bulk crystal in our DFT code, 2 runs (4 atoms): 4 to 9 s each on 16 vCPUs (AMD EPYC, Intel Xeon).", "HSE06 band edges of a bulk crystal in our DFT code, 2 runs (4 atoms): 7 s each on 16 vCPUs (AMD EPYC).", "r²SCAN+rVV10 relaxation of a slab in our DFT code, 3 runs (64 to 136 atoms): 73 to 479 s each on 16 vCPUs (AMD EPYC).", "r²SCAN+rVV10 single point of a slab in our DFT code, 3 runs (64 to 136 atoms): 41 to 202 s each on 16 vCPUs (Intel Xeon)."]}